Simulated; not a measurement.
{"formula": "La2AgIn3", "space_group": "Cm", "property": "plasma frequency and Fermi velocity", "method": {"name": "r²SCAN", "program": "The DFT code and BoltzTraP2 26.3.1", "known_error": "In our tests on 28 metals, its plasma frequencies missed the measured ones by 13% in the median and were mostly too high, most of all in the magnets Fe and FeSn, at 1.7 and 2.6 times the measured."}, "notes": ["BoltzTraP2 interpolated the bands from 913 irreducible k-points. The sums over the Fermi surface are at 300 K, without spin–orbit coupling. The plasma frequency is Drude's, unscreened. All electrons are taken to have one mean free path λ, which isn't calculated. Correlations that make electrons heavier are left out.", "These are the figures of the magnetic order that is given, and can change much with that order."], "caution": "The crystal's structure or ground state is in some doubt; see the notes after the results.", "values": {"plasma_frequency_eV": 2.5, "rms_fermi_velocity_1e5_m_per_s": 3.17, "resistivity_times_mean_free_path_1e-16_ohm_m2": 29.6, "lowest_plasma_frequency_eV": 2.21, "highest_plasma_frequency_eV": 2.75, "resistivity_times_mean_free_path_along_best_axis_1e-16_ohm_m2": 25.5, "resistivity_times_mean_free_path_along_worst_axis_1e-16_ohm_m2": 32.5, "spin_polarisation_of_current_percent": 14}, "structure": {"cell": {"a": 11.465, "b": 4.96, "c": 7.9, "beta": 132.88}, "sites": [["La", "2a", 0, 0, 0], ["La", "2a", 0.0644, 0, 0.5686], ["Ag", "2a", 0.3602, 0, 0.5561], ["In", "2a", 0.3687, 0, 0.174], ["In", "2a", 0.6844, 0, 0.9737], ["In", "2a", 0.7004, 0, 0.4032]], "relaxed_in": "r²SCAN", "starting_structure": "a guess, made by putting other elements into another crystal's structure, and relaxing or resizing it with learned potentials"}, "ground_state": {"method": "r²SCAN", "program": "dft", "energy_above_hull_meV_per_atom": 19, "magnetic_order": "ferromagnetic", "kind_of_order_is_decided_in_this_method": false}, "notes_on_the_results": {"notes": ["The plasma frequency is 2.75 eV at 8° from the normal to the bc plane, 2.51 along b and 2.21 at 8° from c, with a root mean square of 2.50.", "The resistivity times λ is 25.5 × 10⁻¹⁶ Ω m² at 12° from the normal to the bc plane, 31.8 along b and 32.5 at 12° from c, with a harmonic mean of 29.6.", "The mean plasma frequency is 1.89 eV for the majority spin and 1.64 eV for the minority spin, which add in squares. In these sums the two spins have 0.53 and 0.13 states per eV and atom, with root-mean-square velocities of 2.67 and 4.71 × 10⁵ m/s. With one relaxation time, the current's spin polarisation is 14%, in favour of the majority spin.", "The remaining notes are on the crystal's structure and ground state.", "The crystal lies 19 meV per atom above another structure of this formula, one from our own calculations in space group P3m1.", "The magnetic order is undecided, since the lowest states are too close to rank with confidence. DFT often gives a metal weak moments that the real one lacks, so this one's may not be real."]}, "run_times": {"this_property": ["r²SCAN single point with band energies, 5 runs (6 atoms, 560 k-points, spin-polarised): from 37 s (bands at 137 k-points) to 65 s (bands at 913 k-points) on 16 vCPUs (AMD EPYC), summing to 4.2 min.", "BoltzTraP2, band interpolation and Boltzmann transport, 3 runs (6 atoms, 9 bands): from 4 s (137 irreducible k-points) to 6 s (913 irreducible k-points) on 4 vCPUs (Intel Xeon), summing to 14 s.", "Together these used 69 vCPU-minutes."]}}